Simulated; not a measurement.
{"material": "R-3m CaCN₂(11-20) on I-42d AgInSe₂(101)", "family": "junctions of semiconductors and insulators", "design": {"substrate": "AgInSe2", "film": "CaCN2", "fit": 1}, "method": "One abrupt interface between two stoichiometric slabs in vacuum, at 0 K, with the film strained to the substrate. Indices are on the axes of each space group's standard setting. Each crystal was relaxed beforehand in r²SCAN+rVV10 in VASP. The learned potential PET-MAD ranked its faces and endings, and with D3 chose the arrangement, and but for magnetic metals and some other magnets set the film's thinning and inner displacements and each slab's far face, which DFT holds as they are. r²SCAN+rVV10 in our DFT code (PAW, 480 eV, dipole correction) relaxed up to 6 Å on each side of the interface, and the same atoms of each slab alone, for up to three pairs of endings. The values are those of the pair with the highest work of separation less the cost of its two cuts, which is the potential's less what the bare slabs gain in DFT. Band edges are those of the unstrained bulk crystals in HSE06, plus any spin–orbit shift from r²SCAN in VASP, lined up by the atoms' potentials in each slab's middle, and followed to the interface along any field there.", "check_against_measurements": {"summary": "The valence offsets were compared with published measurements on 103 pairs, whatever face was measured, and the conduction offsets on 40, many of them derived from measured gaps. They were 0.91 and 0.93 eV off (root mean square). Half of the valence offsets were within 0.38 eV, but 19 missed by over 1 eV, and the worst by 3.9 eV. Sorted afterwards, those with a face that is said to be made neutral by a partly filled plane, or with a warning of a field, did no better than predicting no change, and those with a gap of over 6 eV were about 1.2 eV off. The work and the dipole are unchecked. About a fifth of the library was added after this comparison: most of its magnets, ordered alloys and semimetals, every crystal of over 24 atoms, and those with Pr, Nd or a noble gas.", "properties": {"valence offset": {"bar": "missed, with a mean error in a change of 0.92 eV, against a bar of 0.35 and 1.76 for predicting no change", "least_change_taken_as_resolved": "0.95 eV"}, "conduction offset": {"bar": "missed, with a mean error in a change of 0.70 eV, against a bar of 0.35 and 1.42 for predicting no change", "least_change_taken_as_resolved": "0.95 eV"}}}, "known_limit": "Our DFT code often warns that a k-mesh, which is shifted off Γ, lacks the crystal's symmetry. For 107 bulk crystals with that warning, the HSE06 gaps were within 0.1 eV of VASP's. Its effect on the slabs is untested.", "warnings": ["Nothing tests how far the two crystals would react in time, or whether this interface could be grown. Other faces, endings or oxygen contents can give very different values."], "substrate": {"formula": "AgInSe2", "space_group": "I-42d", "lattice_lengths_A": [6.128, 6.128, 11.779], "face": "(101)", "cells_in_the_ending": 1, "outer_planes_before_relaxing": "Se, In at 0.7 Å, Se at 1.3 Å, In at 2.0 Å", "on_the_relaxed_bare_face": "each element's outermost atom lies at a depth of 0.0 Å for Se, 1.3 Å for In and 3.2 Å for Ag", "hse06_gap_eV": 0.88, "r2scan_rvv10_gap_without_spin_orbit_coupling_eV": 0.36, "spin_orbit_coupling_included": true, "bare_ionisation_energy_eV": 5.95, "bare_electron_affinity_eV": 5.06}, "film": {"formula": "CaCN2", "space_group": "R-3m", "lattice_lengths_A": [3.667, 3.667, 14.834], "face": "(11-20)", "cells_in_the_ending": 1, "outer_planes_before_relaxing": "CaCN₂, CaCN₂ at 1.8 Å", "on_the_relaxed_bare_face": "each element's outermost atom lies at a depth of 0.0 Å for N, 0.0 Å for C and 0.1 Å for Ca", "note": "The lattice lengths are the unstrained crystal's, and the bare levels the strained film's.", "hse06_gap_eV": 4.85, "r2scan_rvv10_gap_without_spin_orbit_coupling_eV": 3.92, "spin_orbit_coupling_included": false, "bare_ionisation_energy_eV": 5.13, "bare_electron_affinity_eV": 0.28}, "fit": "4 cells of CaCN₂(11-20) on 3 of AgInSe₂(101), with [1-100] along [010], in 122.1 Å² and 280 atoms; the film is strained by +2.0% and −4.7% in the plane and −0.1% along its normal", "values": {"valence_offset_eV": -1.07, "conduction_offset_eV": 2.9, "work_of_separation_J_per_m2": 0.81, "shortest_distance_across_A": 2.25, "interface_dipole_eV": -1.88, "alignment": "straddling (type I), with the lower conduction edge in AgInSe₂ and the higher valence edge in AgInSe₂"}, "standard_errors": {}, "definitions": {"valence_offset_eV": "The film's valence edge less the substrate's.", "conduction_offset_eV": "The film's conduction edge less the substrate's.", "work_of_separation_J_per_m2": "The energy to part the interface into two relaxed slabs, with the film still strained.", "shortest_distance_across_A": "The shortest distance between an atom of the substrate and one of the film.", "interface_dipole_eV": "How far joining raises the film's levels against the substrate's, from where a common vacuum level puts them."}, "search": ["the learned potential PET-MAD, with D3's dispersion, relaxed 32 placings of 2 pairs of endings, and has a work of separation of 0.82 J/m² for this one", "AgInSe₂ ends, before relaxing and in one cell of its face, in Se, In at 0.7 Å, Se at 1.3 Å, In at 2.0 Å", "CaCN₂ ends, before relaxing and in one cell of its face, in CaCN₂, CaCN₂ at 1.8 Å"], "other_endings": ["in the same DFT with AgInSe₂ ending in Ag, Se at 0.7 Å, Ag at 1.4 Å, Se at 2.1 Å, which ranks 0.25 J/m² behind: valence offset −0.42 eV, conduction offset +3.55 eV, dipole −1.12 eV and work of separation 0.57 J/m², with a bare ionisation energy of 5.84 eV for AgInSe₂ and N–Ag nearest across (its joined cell's furthest atom, of Ag, moved 1.55 Å; less sure, for a rearranged joined cell and a rearranged bare slab)"], "bonding": "shortest distance across 2.25 Å (N–In, the film's atom first); contacts within 1.17 times their covalent radii and 0.7 Å of both atoms' shortest: N–In 3.3 per nm² at 2.25–2.38 Å, Ca–Se 4.9 per nm² at 2.77–3.37 Å", "structure": {"cell_A": [[6.128, 0.0, 0.0], [-3.064, 19.917, 0.0], [0.0, 0.0, 57.6]], "symbols": "Ag Se Ag Se In Se In Se Ag Se Ag Se In Se In Se Ag Se Ag Se In Se In Se Ag Se Ag Se In Se In Se Ag Se Ag Se In Se In Se Ag Se Ag Se In Se In Se Ag Se Ag Se In Se In Se Ag Se Ag Se In Se In Se Ag Se Ag Se In Se In Se Ag Se Ag Se In Se In Se Ag Se Ag Se In Se In Se Ag Se Ag Se In Se In Se Ag Se Ag Se In Se In Se Ag Se Ag Se In Se In Se Ag Se Ag Se In Se In Se Ca C N N Ca C N N Ca C N N Ca C N N Ca C N N Ca C N N Ca C N N Ca C N N Ca C N N Ca C N N Ca C N N Ca C N N Ca C N N Ca C N N Ca C N N Ca C N N Ca C N N Ca C N N Ca C N N Ca C N N Ca C N N Ca C N N Ca C N N Ca C N N Ca C N N Ca C N N Ca C N N Ca C N N Ca C N N Ca C N N Ca C N N Ca C N N Ca C N N Ca C N N Ca C N N Ca C N N Ca C N N Ca C N N Ca C N N Ca C N N", "substrate_atoms": 120, "positions_from_the_learned_potential_A": [[2.94, 19.66, 7.39], [-1.97, 14.5, 6.68], [-0.31, 15.82, 8.11], [-1.37, 18.34, 8.45], [3.16, 13.85, 8.95], [1.63, 15.82, 9.78], [3.08, 17.9, 10.41], [1.53, 19.86, 11.06], [-0.0, 15.24, 11.77], [-1.56, 17.26, 12.45], [-0.0, 19.27, 13.13], [1.53, 14.66, 13.83], [3.06, 16.66, 14.48], [1.56, 18.67, 15.16], [-0.0, 14.04, 15.84], [-1.53, 16.04, 16.49], [-0.0, 18.07, 17.2], [1.5, 13.44, 17.88], [3.06, 15.46, 18.56], [1.53, 17.49, 19.27], [3.06, 19.48, 19.92], [-1.5, 14.86, 20.6], [-0.0, 16.87, 21.28], [-1.53, 18.87, 21.93], [3.06, 14.26, 22.64], [1.5, 16.27, 23.32], [3.06, 18.29, 24.0], [-1.53, 13.68, 24.71], [-0.0, 15.67, 25.36], [-1.5, 17.69, 26.04], [-0.0, 19.7, 26.72], [1.53, 15.06, 27.37], [3.17, 17.02, 28.2], [1.54, 19.06, 28.71], [-0.02, 14.2, 29.3], [-1.4, 16.3, 30.21], [0.14, 18.29, 30.76], [1.6, 14.13, 31.39], [3.4, 15.88, 32.43], [1.77, 17.95, 32.74], [2.94, 6.38, 7.39], [4.16, 1.22, 6.68], [-0.31, 2.54, 8.11], [4.76, 5.06, 8.45], [3.16, 0.57, 8.95], [1.63, 2.54, 9.78], [3.08, 4.62, 10.41], [1.53, 6.59, 11.06], [-0.0, 1.96, 11.77], [4.56, 3.98, 12.45], [-0.0, 5.99, 13.13], [1.53, 1.38, 13.83], [3.06, 3.38, 14.48], [1.56, 5.39, 15.16], [-0.0, 0.77, 15.84], [4.6, 2.76, 16.49], [-0.0, 4.79, 17.2], [1.5, 0.17, 17.88], [3.06, 2.18, 18.56], [1.53, 4.21, 19.27], [3.06, 6.21, 19.92], [4.63, 1.58, 20.6], [-0.0, 3.59, 21.28], [4.6, 5.59, 21.93], [3.06, 0.98, 22.64], [1.5, 3.0, 23.32], [3.06, 5.01, 24.0], [4.6, 0.4, 24.71], [-0.0, 2.4, 25.36], [4.63, 4.41, 26.04], [-0.0, 6.42, 26.72], [1.53, 1.78, 27.37], [2.93, 3.92, 28.02], [1.44, 5.91, 28.83], [0.07, 1.13, 29.49], [4.56, 3.16, 29.98], [-0.08, 5.14, 30.81], [1.58, 0.3, 31.45], [3.09, 2.31, 31.94], [1.21, 3.94, 32.69], [-0.12, 13.02, 7.39], [1.1, 7.86, 6.68], [2.75, 9.18, 8.11], [1.69, 11.7, 8.45], [0.1, 7.21, 8.95], [4.7, 9.18, 9.78], [0.02, 11.26, 10.41], [-1.54, 13.22, 11.06], [3.06, 8.6, 11.77], [1.5, 10.62, 12.45], [3.06, 12.63, 13.13], [4.6, 8.02, 13.83], [-0.0, 10.02, 14.48], [-1.5, 12.03, 15.16], [3.06, 7.4, 15.84], [1.53, 9.4, 16.49], [3.06, 11.43, 17.2], [4.56, 6.81, 17.88], [-0.0, 8.82, 18.56], [-1.53, 10.85, 19.27], [-0.0, 12.85, 19.92], [1.56, 8.22, 20.6], [3.06, 10.23, 21.28], [1.53, 12.23, 21.93], [-0.0, 7.62, 22.64], [4.56, 9.63, 23.32], [-0.0, 11.65, 24.0], [1.53, 7.04, 24.71], [3.06, 9.04, 25.36], [1.56, 11.05, 26.04], [3.06, 13.06, 26.72], [4.6, 8.42, 27.37], [0.16, 10.34, 28.18], [-1.63, 12.29, 28.65], [3.36, 7.63, 29.55], [1.77, 9.74, 30.19], [2.91, 12.05, 30.73], [4.64, 7.16, 31.77], [-0.09, 9.41, 31.92], [-1.05, 11.8, 32.09], [-2.29, 15.66, 50.78], [1.95, 18.18, 50.92], [1.94, 16.95, 50.9], [1.95, 19.4, 50.92], [0.78, 15.68, 49.17], [-1.14, 18.16, 49.06], [-1.28, 16.94, 49.07], [-0.99, 19.37, 49.07], [-2.28, 15.67, 47.21], [1.93, 18.16, 47.27], [1.79, 16.94, 47.26], [2.08, 19.38, 47.27], [0.78, 15.67, 45.4], [-1.13, 18.16, 45.4], [-1.21, 16.94, 45.4], [-1.05, 19.38, 45.4], [-2.28, 15.67, 43.57], [1.94, 18.16, 43.57], [1.86, 16.94, 43.57], [2.01, 19.38, 43.57], [0.78, 15.67, 41.74], [-1.13, 18.16, 41.74], [-1.21, 16.94, 41.74], [-1.05, 19.38, 41.74], [-2.28, 15.67, 39.9], [1.94, 18.16, 39.91], [1.86, 16.94, 39.91], [2.01, 19.38, 39.91], [0.77, 15.7, 38.08], [-1.14, 18.19, 38.03], [-1.28, 16.97, 38.03], [-1.0, 19.41, 38.02], [-2.31, 15.73, 36.21], [1.87, 18.19, 36.16], [1.71, 16.97, 36.2], [2.03, 19.4, 36.12], [0.01, 0.56, 34.18], [-1.28, 17.92, 34.33], [-1.37, 16.7, 34.05], [-1.19, 19.07, 34.68], [1.54, 10.68, 50.78], [-0.35, 13.2, 50.92], [-0.35, 11.97, 50.9], [-0.35, 14.42, 50.92], [-1.51, 10.7, 49.17], [2.69, 13.18, 49.06], [2.55, 11.97, 49.07], [2.84, 14.39, 49.07], [1.55, 10.69, 47.21], [-0.36, 13.18, 47.27], [-0.51, 11.96, 47.26], [-0.22, 14.4, 47.27], [-1.51, 10.69, 45.4], [2.7, 13.18, 45.4], [2.62, 11.96, 45.4], [2.78, 14.4, 45.4], [1.55, 10.69, 43.57], [-0.36, 13.18, 43.57], [-0.44, 11.96, 43.57], [-0.29, 14.4, 43.57], [-1.51, 10.69, 41.74], [2.7, 13.18, 41.74], [2.62, 11.96, 41.74], [2.78, 14.4, 41.74], [1.55, 10.69, 39.9], [-0.36, 13.18, 39.91], [-0.44, 11.96, 39.91], [-0.29, 14.4, 39.91], [-1.54, 10.69, 38.13], [2.68, 13.18, 38.03], [2.53, 11.97, 38.06], [2.83, 14.4, 38.0], [1.48, 10.71, 36.22], [-0.39, 13.22, 36.26], [-0.54, 12.0, 36.31], [-0.24, 14.43, 36.19], [0.73, 15.67, 34.38], [2.71, 13.37, 34.45], [2.55, 12.2, 34.69], [2.87, 14.59, 34.3], [-0.75, 5.7, 50.78], [3.48, 8.22, 50.92], [3.48, 6.99, 50.9], [3.48, 9.45, 50.92], [2.32, 5.72, 49.17], [0.39, 8.2, 49.06], [0.25, 6.99, 49.07], [0.54, 9.41, 49.07], [-0.75, 5.71, 47.21], [3.47, 8.2, 47.27], [3.32, 6.99, 47.26], [3.61, 9.42, 47.27], [2.32, 5.71, 45.4], [0.41, 8.2, 45.4], [0.33, 6.98, 45.4], [0.48, 9.42, 45.4], [-0.75, 5.71, 43.57], [3.47, 8.2, 43.57], [3.39, 6.98, 43.57], [3.54, 9.42, 43.57], [2.32, 5.71, 41.74], [0.41, 8.2, 41.74], [0.33, 6.98, 41.74], [0.48, 9.42, 41.74], [-0.75, 5.71, 39.9], [3.47, 8.2, 39.91], [3.39, 6.98, 39.91], [3.54, 9.42, 39.91], [2.37, 5.66, 38.11], [0.42, 8.19, 38.07], [0.34, 6.97, 38.13], [0.5, 9.42, 38.02], [-0.61, 5.65, 36.31], [3.5, 8.19, 36.28], [3.49, 6.96, 36.3], [3.51, 9.41, 36.24], [-1.64, 10.83, 34.62], [0.45, 8.23, 34.47], [0.61, 7.09, 34.8], [0.3, 9.43, 34.12], [3.08, 0.72, 50.78], [1.18, 3.24, 50.92], [1.18, 2.01, 50.9], [1.18, 4.47, 50.92], [0.02, 0.75, 49.17], [4.22, 3.22, 49.06], [4.08, 2.01, 49.07], [4.37, 4.44, 49.07], [3.08, 0.73, 47.21], [1.17, 3.22, 47.27], [1.02, 2.01, 47.26], [1.31, 4.44, 47.27], [0.02, 0.73, 45.4], [4.24, 3.22, 45.4], [4.16, 2.0, 45.4], [4.31, 4.44, 45.4], [3.08, 0.73, 43.57], [1.17, 3.22, 43.57], [1.09, 2.0, 43.57], [1.25, 4.44, 43.57], [0.02, 0.73, 41.74], [4.24, 3.22, 41.74], [4.16, 2.0, 41.74], [4.31, 4.44, 41.74], [3.08, 0.73, 39.9], [1.17, 3.22, 39.91], [1.09, 2.0, 39.91], [1.25, 4.44, 39.91], [0.0, 0.75, 38.0], [4.23, 3.19, 38.03], [4.05, 1.98, 37.94], [4.42, 4.4, 38.11], [3.04, 0.7, 36.09], [1.2, 3.16, 36.12], [0.97, 1.96, 35.99], [1.43, 4.36, 36.26], [2.51, 5.71, 34.52], [4.29, 3.13, 34.32], [4.13, 1.96, 33.88], [4.39, 4.26, 34.73]], "relaxed_positions_A": [[2.94, 19.66, 7.39], [-1.97, 14.5, 6.68], [-0.31, 15.82, 8.11], [-1.37, 18.34, 8.45], [3.16, 13.85, 8.95], [1.63, 15.82, 9.78], [3.08, 17.9, 10.41], [1.53, 19.86, 11.06], [0.0, 15.24, 11.77], [-1.56, 17.26, 12.45], [0.0, 19.27, 13.13], [1.53, 14.66, 13.83], [3.06, 16.66, 14.48], [1.56, 18.67, 15.16], [0.0, 14.04, 15.84], [-1.53, 16.04, 16.49], [0.0, 18.07, 17.2], [1.5, 13.44, 17.88], [3.06, 15.46, 18.56], [1.53, 17.49, 19.27], [3.06, 19.48, 19.92], [-1.5, 14.86, 20.6], [0.0, 16.87, 21.28], [-1.53, 18.87, 21.93], [3.06, 14.26, 22.64], [1.5, 16.27, 23.32], [3.06, 18.29, 24.0], [-1.53, 13.68, 24.71], [0.0, 15.67, 25.36], [-1.5, 17.69, 26.04], [0.0, 19.7, 26.72], [1.53, 15.06, 27.37], [3.17, 17.01, 28.17], [1.56, 19.06, 28.71], [-0.03, 14.21, 29.29], [-1.4, 16.32, 30.19], [0.16, 18.29, 30.75], [1.6, 14.18, 31.39], [3.41, 15.91, 32.41], [1.77, 17.96, 32.76], [2.94, 6.38, 7.39], [4.16, 1.22, 6.68], [-0.31, 2.54, 8.11], [4.76, 5.06, 8.45], [3.16, 0.57, 8.95], [1.63, 2.54, 9.78], [3.08, 4.62, 10.41], [1.53, 6.59, 11.06], [0.0, 1.96, 11.77], [4.56, 3.98, 12.45], [0.0, 5.99, 13.13], [1.53, 1.38, 13.83], [3.06, 3.38, 14.48], [1.56, 5.39, 15.16], [0.0, 0.77, 15.84], [4.6, 2.76, 16.49], [0.0, 4.79, 17.2], [1.5, 0.17, 17.88], [3.06, 2.18, 18.56], [1.53, 4.21, 19.27], [3.06, 6.21, 19.92], [4.63, 1.58, 20.6], [0.0, 3.59, 21.28], [4.6, 5.59, 21.93], [3.06, 0.98, 22.64], [1.5, 3.0, 23.32], [3.06, 5.01, 24.0], [4.6, 0.4, 24.71], [0.0, 2.4, 25.36], [4.63, 4.41, 26.04], [0.0, 6.42, 26.72], [1.53, 1.78, 27.37], [2.93, 3.93, 28.02], [1.43, 5.92, 28.86], [0.05, 1.15, 29.48], [4.54, 3.18, 30.01], [-0.08, 5.15, 30.84], [1.57, 0.29, 31.45], [3.07, 2.3, 31.93], [1.18, 3.9, 32.72], [-0.12, 13.02, 7.39], [1.1, 7.86, 6.68], [2.75, 9.18, 8.11], [1.69, 11.7, 8.45], [0.1, 7.21, 8.95], [4.7, 9.18, 9.78], [0.02, 11.26, 10.41], [-1.54, 13.22, 11.06], [3.06, 8.6, 11.77], [1.5, 10.62, 12.45], [3.06, 12.63, 13.13], [4.6, 8.02, 13.83], [0.0, 10.02, 14.48], [-1.5, 12.03, 15.16], [3.06, 7.4, 15.84], [1.53, 9.4, 16.49], [3.06, 11.43, 17.2], [4.56, 6.81, 17.88], [0.0, 8.82, 18.56], [-1.53, 10.85, 19.27], [0.0, 12.85, 19.92], [1.56, 8.22, 20.6], [3.06, 10.23, 21.28], [1.53, 12.23, 21.93], [0.0, 7.62, 22.64], [4.56, 9.63, 23.32], [0.0, 11.65, 24.0], [1.53, 7.04, 24.71], [3.06, 9.04, 25.36], [1.56, 11.05, 26.04], [3.06, 13.06, 26.72], [4.6, 8.42, 27.37], [0.18, 10.34, 28.2], [-1.63, 12.28, 28.66], [3.38, 7.64, 29.56], [1.79, 9.76, 30.23], [2.92, 12.08, 30.76], [4.63, 7.17, 31.82], [-0.1, 9.43, 31.93], [-0.99, 11.85, 32.09], [-2.29, 15.66, 50.72], [1.94, 18.17, 50.85], [1.94, 16.95, 50.83], [1.94, 19.4, 50.85], [0.78, 15.68, 49.11], [-1.14, 18.16, 49.0], [-1.28, 16.94, 49.01], [-1.0, 19.37, 49.01], [-2.28, 15.67, 47.15], [1.93, 18.16, 47.21], [1.78, 16.94, 47.2], [2.08, 19.38, 47.21], [0.78, 15.66, 45.34], [-1.13, 18.15, 45.34], [-1.21, 16.93, 45.34], [-1.06, 19.37, 45.34], [-2.28, 15.66, 43.5], [1.93, 18.15, 43.51], [1.86, 16.93, 43.51], [2.01, 19.37, 43.51], [0.78, 15.66, 41.67], [-1.13, 18.15, 41.67], [-1.21, 16.93, 41.67], [-1.06, 19.37, 41.68], [-2.28, 15.66, 39.84], [1.93, 18.15, 39.84], [1.86, 16.93, 39.84], [2.01, 19.37, 39.84], [0.78, 15.69, 38.02], [-1.13, 18.19, 38.0], [-1.28, 16.97, 38.01], [-0.99, 19.4, 37.99], [-2.3, 15.74, 36.17], [1.86, 18.16, 36.13], [1.7, 16.95, 36.15], [2.03, 19.38, 36.11], [0.01, 0.55, 34.14], [-1.28, 17.91, 34.35], [-1.37, 16.69, 34.06], [-1.21, 19.06, 34.7], [1.54, 10.68, 50.72], [-0.35, 13.19, 50.85], [-0.36, 11.97, 50.83], [-0.35, 14.42, 50.85], [-1.52, 10.7, 49.11], [2.69, 13.18, 49.0], [2.55, 11.96, 49.01], [2.83, 14.39, 49.01], [1.55, 10.69, 47.15], [-0.37, 13.18, 47.21], [-0.51, 11.96, 47.2], [-0.22, 14.4, 47.21], [-1.52, 10.68, 45.34], [2.7, 13.17, 45.34], [2.62, 11.95, 45.34], [2.77, 14.39, 45.34], [1.55, 10.68, 43.5], [-0.36, 13.17, 43.51], [-0.44, 11.95, 43.51], [-0.29, 14.39, 43.51], [-1.52, 10.68, 41.67], [2.7, 13.17, 41.67], [2.62, 11.95, 41.67], [2.77, 14.39, 41.68], [1.55, 10.68, 39.84], [-0.36, 13.17, 39.84], [-0.44, 11.95, 39.84], [-0.29, 14.39, 39.84], [-1.56, 10.69, 38.07], [2.68, 13.18, 38.0], [2.52, 11.96, 38.02], [2.84, 14.4, 37.98], [1.46, 10.7, 36.16], [-0.4, 13.21, 36.23], [-0.56, 12.0, 36.29], [-0.23, 14.42, 36.17], [0.73, 15.61, 34.31], [2.72, 13.35, 34.46], [2.53, 12.17, 34.65], [2.9, 14.57, 34.31], [-0.76, 5.7, 50.72], [3.48, 8.22, 50.85], [3.47, 6.99, 50.83], [3.48, 9.44, 50.85], [2.31, 5.72, 49.11], [0.39, 8.2, 49.0], [0.25, 6.98, 49.01], [0.54, 9.41, 49.01], [-0.75, 5.71, 47.15], [3.46, 8.2, 47.21], [3.32, 6.98, 47.2], [3.61, 9.42, 47.21], [2.31, 5.7, 45.34], [0.4, 8.19, 45.34], [0.32, 6.97, 45.34], [0.48, 9.41, 45.34], [-0.75, 5.7, 43.5], [3.47, 8.19, 43.51], [3.39, 6.97, 43.51], [3.54, 9.41, 43.51], [2.31, 5.7, 41.67], [0.4, 8.19, 41.67], [0.32, 6.97, 41.67], [0.48, 9.41, 41.68], [-0.75, 5.7, 39.84], [3.47, 8.19, 39.84], [3.39, 6.97, 39.84], [3.54, 9.41, 39.84], [2.38, 5.66, 38.05], [0.42, 8.18, 38.04], [0.34, 6.96, 38.09], [0.49, 9.41, 37.99], [-0.6, 5.64, 36.24], [3.51, 8.18, 36.24], [3.51, 6.96, 36.27], [3.51, 9.41, 36.22], [-1.67, 10.83, 34.58], [0.48, 8.24, 34.5], [0.66, 7.09, 34.81], [0.3, 9.43, 34.16], [3.07, 0.72, 50.72], [1.18, 3.24, 50.85], [1.18, 2.01, 50.83], [1.18, 4.46, 50.85], [0.02, 0.74, 49.11], [4.22, 3.22, 49.0], [4.08, 2.0, 49.01], [4.37, 4.43, 49.01], [3.08, 0.73, 47.15], [1.16, 3.22, 47.21], [1.02, 2.0, 47.2], [1.31, 4.44, 47.21], [0.02, 0.73, 45.34], [4.23, 3.22, 45.34], [4.15, 2.0, 45.34], [4.31, 4.44, 45.34], [3.08, 0.73, 43.5], [1.17, 3.22, 43.51], [1.09, 2.0, 43.51], [1.24, 4.44, 43.51], [0.02, 0.73, 41.67], [4.23, 3.22, 41.67], [4.15, 2.0, 41.67], [4.31, 4.44, 41.68], [3.08, 0.73, 39.84], [1.17, 3.22, 39.84], [1.09, 2.0, 39.84], [1.24, 4.44, 39.84], [0.01, 0.73, 37.94], [4.24, 3.19, 37.99], [4.05, 1.98, 37.91], [4.43, 4.4, 38.07], [3.05, 0.7, 36.04], [1.2, 3.16, 36.11], [0.97, 1.96, 35.97], [1.44, 4.36, 36.24], [2.53, 5.71, 34.46], [4.26, 3.11, 34.33], [4.1, 1.94, 33.9], [4.38, 4.24, 34.72]], "largest_force_eV_per_A": 0.046}, "run_times": ["structure search with the learned potential PET-MAD and D3 (280 atoms): 756 s on 16 vCPUs (Intel Xeon).", "r²SCAN+rVV10 potentials and edges of a bulk crystal in our DFT code, 2 runs (4 to 8 atoms): 5 to 7 s each on 16 vCPUs (AMD EPYC).", "HSE06 band edges of a bulk crystal in our DFT code, 2 runs (4 to 8 atoms): 8 to 14 s each on 16 vCPUs (AMD EPYC, Intel Xeon).", "r²SCAN+rVV10 relaxation of a slab in our DFT code, 2 runs (280 atoms): 992 to 1,771 s each on 60 vCPUs (AMD EPYC).", "r²SCAN+rVV10 single point of a slab in our DFT code, 2 runs (280 atoms): 454 to 620 s each on 60 vCPUs (AMD EPYC).", "r²SCAN+rVV10 relaxation of a slab in our DFT code, 3 runs (120 to 160 atoms): 257 to 603 s each on 16 vCPUs (AMD EPYC, Intel Xeon).", "r²SCAN+rVV10 single point of a slab in our DFT code, 3 runs (120 to 160 atoms): 123 to 238 s each on 16 vCPUs (AMD EPYC, Intel Xeon)."]}